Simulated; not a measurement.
{"formula": "Sr4Rh7P6", "space_group": "Im-3m", "property": "orbital make-up of the electronic states", "method": {"name": "r²SCAN, with Löwdin's projections of the states", "program": "our DFT code", "known_error": "In our tests on 61 crystals, our DFT code and VASP agreed within 0.05 eV on a centre and 1 point on a share nine times in ten, but another choice of orbitals often changes a share by 10 to 60% of itself, and typically moves a centre by 0.1 eV, or by 0.3 for an early metal's d and 0.7 for a metal's p."}, "notes": ["Our DFT code projects the states on free atoms' orbitals, made orthogonal by Löwdin's method, and our own script averages over energy, so counts and shares are approximate.", "A shell's centre is the mean energy of the middle 80% of its filled states, over all its element's atoms, and its marks are the means around their 10% and 90% points. Its count includes its share of the bonds, so a formally empty shell has one too.", "Energies are from the Fermi level, and states are counted down to −12 eV, or −17 for P 3p. A shell may have gaps between its marks, so its centre is a mean and needn't be a level. Weight in a distant band can pull a mark far out, and the centre too.", "Densities of states are of both spins, and are converged to about 5%, except beside narrow peaks and in dips. Those at the Fermi level are averaged over about 0.1 eV, so beside a steep edge they take in its tail.", "The rest of the states lies in shells that aren't named, such as most elements' outer s, or in no orbital, as between the atoms. Most metals' empty p shells aren't projected on, so their neighbours' counts and shares take in part of that weight.", "The empty d shell of Sr is projected on for the shares, and not for the counts.", "The d shell of Sr is wide enough to take in part of the neighbours' states, so its weight at the Fermi level can be too high.", "The remaining notes are on the crystal's structure and ground state.", "r²SCAN can give a metal moments that are too large, or that the real one lacks, and can choose the wrong order."], "caution": "The crystal's structure or ground state is in some doubt; see the notes after the results.", "structure": {"cell": {"a": 8.451}, "sites": [["Sr", "8c", 0.25, 0.25, 0.25], ["Rh", "2a", 0, 0, 0], ["Rh", "12d", 0.25, 0, 0.5], ["P", "12e", 0.3489, 0, 0]], "relaxed_in": "r²SCAN", "starting_structure": "a guess, made by putting other elements into a known structure and scaling its cell"}, "values": {"filled_shells": {"Rh 4d": {"electrons_per_atom": 8.4, "centre_eV": -2.67, "lower_mark_eV": -5.1, "upper_mark_eV": -1.3}, "P 3p": {"electrons_per_atom": 3.8, "centre_eV": -4.04, "lower_mark_eV": -6.1, "upper_mark_eV": -1.1}}, "states_at_the_fermi_level_per_eV_per_atom": 0.26, "mean_states_per_eV_per_atom_in_ranges_from_the_fermi_level": {"−1.5 to 0 eV": 0.53, "−0.3 to 0 eV": 0.21, "0 to 0.3 eV": 0.36, "0 to 1.5 eV": 0.43}, "shares_at_the_fermi_level_percent": {"Rh 4d": 42, "P 3p": 30, "Sr 4d": 17, "the rest": 11}, "states_at_the_fermi_level_per_eV_per_atom_of_its_element": {"Sr 4d": 0.19, "Rh 4d": 0.27, "P 3p": 0.22}}, "ground_state": {"method": "r²SCAN", "program": "our DFT code", "energy_above_hull_meV_per_atom": 238, "magnetic_order": "antiferromagnetic"}, "notes_on_the_results": {"notes": ["Within 1.5 eV of the Fermi level the density of states, per eV and atom and averaged over about 0.1 eV, is highest (1.22) at −1.30 eV. Within 1.5 eV of the Fermi level it is lowest (0.16) at −0.90 eV.", "The remaining notes are on the crystal's structure and ground state.", "A non-collinear magnetic order, of which none was calculated, is likely to be lower.", "The ground state leaves out spin–orbit coupling, which is strong on Rh, and can change or remove the moments, and with them the order and any gap."]}, "run_times": {"this_property": ["Our DFT code, r²SCAN single point with density of states, 2 runs (34 atoms, 75 k-points, 600-point k-mesh for the density of states, spin-polarised): 6.7 to 14 min each on 16 vCPUs.", "Of these, the runs added for the analysis of the shells (methods run: r²SCAN) used 3.7 vCPU-hours.", "Of these, the runs added for the analysis of the Fermi level (methods run: r²SCAN) used 1.8 vCPU-hours.", "A calculation may also rest on runs that weren't added for it."]}}